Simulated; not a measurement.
{"film": "amorphous Ga₂O₃", "defect": "an added O₂ molecule", "series": "O₂ molecules in amorphous Ga₂O₃, from site to site", "method": "Plane-wave PAW DFT in our DFT code, at the one k-point (¼, ¼, ¼) and at the film's own fixed lattice. r²SCAN found the structures, with the middle of a smooth cutoff at 330 eV in the searches and then at 540 eV. HSE06, DD-PBE0 and HISS are single points at those structures, at 510 eV. DD-PBE0 has 1/ε∞ = 0.307 of exact exchange, by the film's calculated ε∞, and HISS is a double range-separated hybrid. An even number of electrons was relaxed without spin, and then tested for a lower magnetic state in r²SCAN, but not in the hybrids. \"HSE06, relaxed\" is no single point, but has each structure converged again in HSE06. At each charge DFT relaxed starting structures about the site. Where a first round of those gave a form of the wanted sort, with an even number of electrons, a learned potential proposed more. The lowest form of that sort was taken, which needn't be the lowest in the cell. Where hops were searched, it then settled, step by step, into any lower minimum that it reaches with its charge kept, either over less than 0.2 eV or, if that minimum is no hop away, by a way no higher than its lowest hop. The film wasn't annealed about it. The two added O stay bonded: as a molecule at 0, a superoxide at −1 and a peroxide at −2. Unlike other even forms, the molecule was relaxed with spin, as a triplet, and has to keep at least 1.4 of its spin of 2 on its own atoms. Two separate added O may lie lower, and so may the charge −4, as two oxide ions. The first starts lay within about 3.5 Å of the chosen O, and were followed wherever they relaxed to. No dispersion correction was added, which would lower a molecule's energy in the film. Its turning and rattling are treated as harmonic vibrations, which is crude in a wide void. A hop moves the defect by over 1.5 Å, or changes which anions are bonded to each other. It keeps its charge all the way, and in r²SCAN has a barrier back of at least 0.15 eV. Ways on which the charge leaves for a band weren't aimed at, and don't count. A hop may only cross the void that it's in, and leaving that can take several times as much, so the lowest doesn't show how mobile it is. It starts beside its cell's widest void, so the barriers to leaving that are probably higher than those between narrower places. Only the triplet's moves to other voids were aimed at, and at most sites only to those in which the molecule has at least 1.6 of its spin. That shuts out narrow voids, and any where it shares its spin with the film's O. A way counts if it keeps 1.4 at every minimum, though it may have less at a saddle. Splitting, or bonding to the film's O as a singlet, may be easier. A hop's barrier is r²SCAN's highest saddle over the start, with no zero-point energy or correction for images. Where it has several, those within 0.1 eV of that one were tested too, and some lower ones, as where its prefactor is large. Its rate adds the waiting time over any of them that lengthens the wait by a quarter or more in some method. An untested one may still be the slowest. A rate is along that one way, and counts no time in any minimum but the start. A hop's end may fall further. A single hop may be undone, so these aren't the activation energies of diffusion. Climbing-image nudged elastic bands (NEBs) ran towards the likeliest neighbouring minima. A saddle was sought at each hump, and any that converged was relaxed down both sides, until saddles, or NEBs with no hump, joined the two ends, or a few rounds had run. The lowest hops found are given, with each sort of end in turn. Rates are from harmonic transition-state theory with quantum modes and no thermal expansion, times Skodje and Truhlar's tunnelling factor for a parabolic barrier. A prefactor is one saddle's rate divided by exp(−barrier/kT), so it includes the zero-point energy, which the barrier leaves out. Every method's rate has r²SCAN's prefactor, in which any other mode within 15 cm⁻¹ of zero counts as 15. The modes are the whole cell's, at the lower cutoff. Structures and charges are r²SCAN's. A way that was still unjoined after a few rounds of NEBs was dropped, unless those put it under every joined hop, in which case more were run. In, Ga and Zn count as bonded to O, F or N within 2.65, 2.35 and 2.5 Å, and to Cl within 0.35 more. Two anions are bonded within 2.1 Å, or 2.3 with Cl. A metal's count of O leaves out an added O₂. Its bond to O is broken or made if it passes that length by 0.15 Å on both sides.", "film's_making": "The film is modelled by 8 cubic, periodic and stoichiometric cells of 180 atoms, with no surface and no hydrogen of their own. A learned potential cooled each from a melt, at 10 K/ps from 1,900 to 700 K, at no pressure. r²SCAN relaxed the cells to zero pressure, though a cube keeps a shear stress of about 1 GPa, and aged them: it put a vacancy (neutral, and +2) or a proton at each O, or a hydride beside each metal atom, relaxed, undid that and relaxed again, and kept any form that was over 0.04 eV lower with no O–O or metal–metal bond. A wider search can still find lower ones. A sputtered or ALD film isn't made so, and its structure may differ.", "known_errors": "At 14 sites of seven such defects in two compositions, r²SCAN's search was repeated with about twice the starts and paths. Two, of F and Cl in an O's place, found lower starts and hadn't ended. Of the others' 14 lowest barriers, eight stayed within 0.05 eV, and six fell, by 3 to 23%, so a lower hop is often missed. Converged again in cells four times as large, in r²SCAN at the lower cutoff, 13 barriers moved by 0.06 eV (root mean square; 4% of their mean), and one of them by about 20%. Another, which moves 26 atoms, didn't converge there. At the same structures, 94 r²SCAN barriers, none of them O₂'s, differed in VASP by 0.05 eV (root mean square; 4% of their mean), and the oxide ion's by 9%. Against the RPA at the same structures, 131 barriers of F, Cl, N₂ and the oxide ion differed by 8% in r²SCAN, 4% in HSE06, 5% in DD-PBE0 and 14% in HISS (root mean squares, over their mean of 1.3 eV). These defects' prefactors weren't tested, and nor was the harmonic approximation.", "lab_check": "We know of no measured barrier or rate that is surely this defect's, so these values are unchecked.", "cell": {"atoms": "Ga72 O108", "side_Å": 12.95, "film's_density_g/cm³": 5.26}, "site": "cell 1, site 133, an O that was chosen beside its cell's widest void", "charges": [{"charge": "0", "start": {"it_is": "a triplet O₂ molecule", "bonds": ["O–O at 1.205 Å"], "its_anions": [{"atom": "O", "its_metals_(and_how_many_O_each_has)": "none", "Bader_charge_e": -0.02, "spin": 0.98}, {"atom": "O", "its_metals_(and_how_many_O_each_has)": "none", "Bader_charge_e": -0.01, "spin": 0.97}]}, "other_charges'_lowest_forms,_with_electrons_at_the_conduction_edge": {"−1": {"away_Å": 1.9, "over_this_start,_with_that_move_but_no_barrier_eV": {"r²SCAN": -0.02, "HSE06": -0.16, "DD-PBE0": -0.71, "HISS": -0.66, "HSE06, relaxed": -0.18}}, "−2": {"away_Å": 3.3, "over_this_start,_with_that_move_but_no_barrier_eV": {"r²SCAN": -0.67, "HSE06": -0.95, "DD-PBE0": -2.06, "HISS": -1.88, "HSE06, relaxed": -1.01}}}, "search": "12 relaxations at neighbouring places, 2 NEBs and 1 saddles, some of which may be the same", "hops": [{"hop": "O₂ moves to another place", "its_move_Å": 5.28, "saddles_on_the_way": 1, "film's_change": {"furthest_move": "O by 6.12 Å", "move_over_0.5_Å": "3 O", "bonds_broken": "1 Ga–O"}, "saddle": {"its_unstable_mode_moves_most": "O", "bonds": ["O–O at 1.226 Å"], "its_anions": [{"atom": "O", "its_metals_(and_how_many_O_each_has)": "none", "Bader_charge_e": -0.15, "spin": 0.77}, {"atom": "O", "its_metals_(and_how_many_O_each_has)": "none", "Bader_charge_e": -0.09, "spin": 0.9}], "atoms_within_3.5_Å_of_the_moving_O_xyz": "O 0.00 0.00 0.00; O 0.04 1.20 0.27; O 1.65 -0.39 1.51; O -1.37 -1.36 1.21; O -1.66 0.71 -1.43; O 1.64 0.30 -1.61; Ga -2.26 -0.85 -0.41; Ga 0.09 1.12 -2.18; Ga -0.19 -0.46 2.44; Ga 2.55 0.48 0.13; O -0.95 1.21 2.60; O -2.22 -1.66 -2.10", "imaginary_wavenumber_cm⁻¹": 98}, "end": {"it_is": "a triplet O₂ molecule", "bonds": ["O–O at 1.216 Å"], "its_anions": [{"atom": "O", "its_metals_(and_how_many_O_each_has)": "none", "Bader_charge_e": -0.16, "spin": 0.79}, {"atom": "O", "its_metals_(and_how_many_O_each_has)": "none", "Bader_charge_e": 0.0, "spin": 0.95}]}, "end_over_the_start_eV": {"r²SCAN": 2.48, "HSE06": 2.72, "DD-PBE0": 2.67, "HISS": 2.63, "HSE06, relaxed": 2.7}, "barrier_eV": {"r²SCAN": 3.53, "HSE06": 3.83, "DD-PBE0": 3.82, "HISS": 3.86, "HSE06, relaxed": 3.81}, "barrier's_range_across_methods": {"eV": 0.33, "percent_of_their_mean": 9}, "zero-point_change_eV": 0.08, "rates": {"100 °C": {"prefactor_THz": 0.002, "log10_of_the_rate_per_second": {"r²SCAN": -38.3, "HSE06": -42.4, "DD-PBE0": -42.3, "HISS": -42.8, "HSE06, relaxed": -42.2}, "range_in_decades": 4.5}, "250 °C": {"prefactor_THz": 0.0024, "log10_of_the_rate_per_second": {"r²SCAN": -24.6, "HSE06": -27.5, "DD-PBE0": -27.4, "HISS": -27.8, "HSE06, relaxed": -27.3}, "range_in_decades": 3.2}, "400 °C": {"prefactor_THz": 0.0026, "log10_of_the_rate_per_second": {"r²SCAN": -17.0, "HSE06": -19.3, "DD-PBE0": -19.2, "HISS": -19.5, "HSE06, relaxed": -19.1}, "range_in_decades": 2.5}}}], "notes": ["In r²SCAN, HSE06, DD-PBE0, HISS and relaxed HSE06, another charge's lowest form lies under the top of every hop that was found, so it may sooner change its charge in a film that has free electrons. Doing so in place may take more."]}], "note_on_the_runs": "A run of rough relaxations has up to four, with the time of all and the steps of the longest.", "run_times": ["rough r²SCAN relaxations of a search, in our DFT code, 3 runs (182 atoms): 1,219 to 1,610 s each on 8 vCPUs (AMD EPYC, Intel Xeon).", "rough r²SCAN bands, with their saddles and descents, in our DFT code, 2 runs (182 atoms): 1,569 to 4,624 s each on 8 vCPUs (AMD EPYC).", "r²SCAN saddle search and single point, in our DFT code (182 atoms): 2,248 s on 16 vCPUs (Intel Xeon).", "single points in HSE06, DD-PBE0, HISS, with the search for lower states, in our DFT code, 2 runs (182 atoms): 205 to 360 s each on one H100.", "HSE06 saddle search and single point, in our DFT code (182 atoms): 163 s on one H100.", "r²SCAN relaxation and single point, in our DFT code (182 atoms): 1,415 s on 16 vCPUs (Intel Xeon).", "HSE06 relaxation and single point, in our DFT code (182 atoms): 88 s on one H100.", "the whole cell's rough r²SCAN force constants, by finite differences, in our DFT code, 2 runs (182 atoms): 336 to 391 s each on one H100."]}